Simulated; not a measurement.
{"formula": "RaGdSi4N7", "space_group": "P6_3mc", "property": "relaxed structure and formation energy", "method": {"name": "r²SCAN", "program": "dft", "known_error": "On compounds other than oxides and halides in our tests, it missed measured formation enthalpies by 0.06 eV per atom and volumes by 1.6% on average."}, "notes": ["DFT took every step of the relaxation. No distortion of lower symmetry was looked for, except any that an order of spins or orbitals brings, so the crystal may be unstable against one.", "The values with spin–orbit coupling rest on a further run, with no atom moved and the spins started along c. All the others leave it out.", "The hull is built from a list of measured and predicted phases of these elements, in the same method. Most of those were relaxed by a learned potential and then loosely by DFT, which in a few left the potential's cell as it was.", "A label such as Si1 counts that element's sites, in the structure's order.", "Our list of phases has no other structure of this formula, so none was compared.", "Nearly all the compounds of Ra from which the hull is built are copies of like elements' compounds, so a missing competing phase is likelier than usual.", "Radium has no stable isotope, so this crystal is radioactive.", "The gap in r²SCAN is typically 20 to 30% too narrow, by our tests.", "r²SCAN can choose the wrong magnetic order, or give one to a crystal that really has none."], "caution": "Some of these results are doubtful; see the notes after them.", "values": {"formation_energy_eV_per_atom": -1.389, "energy_above_hull_meV_per_atom": 17, "cohesive_energy_eV_per_atom": 5.83, "band_gap_eV": 3.15, "gap_is_direct": false, "least_direct_gap_eV": 3.39, "density_g_per_cm3": 6.11, "volume_Å3_per_atom": 12.42, "magnetic_order": "ferromagnetic", "kind_of_order_is_decided_in_this_method": false, "net_moment_μB_per_formula_unit": 7.0, "formation_energy_with_spin_orbit_eV_per_atom": -1.389, "band_gap_with_spin_orbit_eV": 3.15, "dimensions_of_bonding": 3, "is_polar": true, "nearest_neighbours_Å": {"Si–N": 1.71, "Gd–N": 2.36, "Ra–N": 3.02}, "neighbours": {"Ra": "12 N (3 at 3.02, 6 at 3.07 and 3 at 3.10 Å) [RaN₁₂ anticuboctahedron]", "Gd": "6 N (3 at 2.36 and 3 at 2.38 Å) [GdN₆ octahedron]", "Si1": "4 N (3 at 1.71 and 1 at 1.90 Å) [SiN₄ tetrahedron, uneven bonds]", "Si2": "4 N (1 at 1.71, 2 at 1.73 and 1 at 2.01 Å) [SiN₄ tetrahedron, uneven bonds, angles 105 to 111°]", "N1": "4 Si (1 at 1.90 and 3 at 2.01 Å)", "N2 and N3": "2 Si at 1.71 to 1.73 Å (115 to 119° apart), 1 Gd at 2.36 to 2.38 Å and 2 Ra at 3.02 to 3.10 Å"}, "shortest_distances_of_other_pairs_Å": {"Si–Si": 2.91, "Gd–Si": 3.52, "Ra–Si": 3.56, "Ra–Gd": 3.73}, "lowest_mixture_of_other_formulas": [{"formula": "Gd3Si6N11", "space_group": "P4bm", "share_of_atoms": 0.513, "formation_energy_eV_per_atom": -1.51, "structure_is_by_analogy": true}, {"formula": "RaSiN2", "space_group": "Cmce", "share_of_atoms": 0.256, "formation_energy_eV_per_atom": -1.263, "structure_is_by_analogy": true}, {"formula": "RaSi7N10", "space_group": "Pc", "share_of_atoms": 0.231, "formation_energy_eV_per_atom": -1.335, "structure_is_by_analogy": true}], "energy_above_that_mixture_meV_per_atom": 17}, "structure": {"cell": {"a": 6.117, "c": 9.965}, "sites": [["Ra", "2b", "1/3", "2/3", 0], ["Gd", "2b", "1/3", "2/3", 0.3739], ["Si", "2a", 0, 0, 0.4539], ["Si", "6c", 0.1747, 0.8253, 0.6838], ["N", "2a", 0, 0, 0.2631], ["N", "6c", 0.1511, 0.8489, 0.5137], ["N", "6c", 0.4861, 0.5139, 0.735]], "relaxed_in": "r²SCAN", "before_relaxation": {"source": "a guess, made by putting other elements into another crystal's structure, with its cell estimated from like compounds, by learned potentials and a fit to DFT's volumes", "space_group": "P6_3mc", "cell": {"a": 6.143, "c": 9.992}, "sites": [["Ra", "2b", "1/3", "2/3", 0], ["Gd", "2b", "1/3", "2/3", 0.3722], ["Si", "2a", 0, 0, 0.4509], ["Si", "6c", 0.1742, 0.8258, 0.682], ["N", "2a", 0, 0, 0.26], ["N", "6c", 0.1514, 0.8486, 0.511], ["N", "6c", 0.4867, 0.5133, 0.7332]]}}, "notes_on_the_results": {"notes": ["The lowest orders that were compared lie within 1 meV per magnetic atom of each other, so in this method the crystal would order only below about 10 K, if at all, unless other pairs of spins couple more strongly.", "Through its 12 N, Ra shares faces with 4 Gd, edges with 12 Si, and corners with 12 Ra. Through its 6 N, Gd shares faces with 4 Ra, and corners with 12 Si. Through its 4 N, each Si shares edges with 3 Ra, and corners with 3 Gd and 6 Si (Si–N–Si 106 to 119°).", "The formation energy is relative to bcc Ra, ferromagnetic hcp Gd, diamond Si and N₂ molecules.", "The relaxed crystal is itself among the listed phases, one built by analogy with a form of BaYSi₄N₇.", "The magnetic order is undecided, since the lowest states are too close to rank with confidence.", "The gap depends on the order: in r²SCAN and on the same k-points, another state, with opposed spins and no net moment, has a gap that is 0.07 eV wider.", "The band gap runs from the top of the valence bands at M in the majority spin to the bottom of the conduction bands at Γ in the other. The least direct gap within one spin lies at Γ."]}, "run_times": {"relaxation_and_ground_state": ["r²SCAN single point, 3 runs (26 atoms, spin-polarised): from 89 s (32 k-points, light settings) to 1.8 min (48 k-points) on 4 vCPUs (Intel Xeon), summing to 4.9 min.", "r²SCAN single point, 6 runs (spin-polarised): from 30 s (52 atoms, 16 k-points, light settings) to 50 s (26 atoms, 144 k-points) on 16 vCPUs, summing to 3.8 min.", "r²SCAN relaxation (26 atoms, 48 k-points, spin-polarised, 8 steps): 2.2 min on 16 vCPUs (Intel Xeon).", "r²SCAN single point with band energies, 3 runs (26 atoms, spin-polarised): from 33 s (32 k-points, bands at 13 k-points) to 2.1 min (144 k-points, bands at 48 k-points) on 16 vCPUs (Intel Xeon), summing to 4.0 min.", "r²SCAN+SOC single point with band energies (26 atoms, 32 k-points, bands at 13 k-points): 3.2 min on 16 vCPUs (Intel Xeon).", "Together these used 3.8 vCPU-hours."]}}